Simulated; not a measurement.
{"series": "Adsorption of W(CO)6 on H-ended Si", "what_changes": "the face", "about": "These values are gathered from the members' own records, and the series may have further members that aren't given here. A pair of members is compared in the methods that have both. The methods disagree on it if two put it in opposite orders, each by more than any stated margin, and it's otherwise too close to tell if one is within that margin. Signs are counted likewise. A percentage is null where the mean size is within the margin. Agreement between methods doesn't show that they're right.", "quantities": [{"quantity": "adsorption energy, in eV", "methods_and_checks": ["Plane-wave PAW DFT, with one adsorbate in a periodic slab's cell. A learned potential proposed the poses, r²SCAN+rVV10 relaxed the best, and the other functionals took its lowest structure, which they relaxed again on metals and left as it was elsewhere, so another form may be lower in them. Each value is for the lowest structure found in which the adsorbate stays whole, counted from the clean slab and the free adsorbate, and is negative for binding. A member that reacted in every start, or in effect in its lowest structure, is missing. Reactions weren't searched for and no barrier was calculated, so a member with no remark on a lower product may be only metastable too. Members can also differ in their cell, as each one's coverage shows, and unlike surfaces in their slab's thickness and in how fully they're ended."], "members": [{"member": "Si(100)-(2×1), with one H on each dimer atom", "note": "0.8 per nm²; no bond to the surface; its class is unchecked against measurements", "r²SCAN+rVV10": -0.42, "rev-vdW-DF2": -0.37, "RPBE-D3": -0.41, "HSE06-D3": -0.57, "ωB97M-V": -0.52}, {"member": "Si(110), with one H on each top Si atom", "note": "0.8 per nm²; no bond to the surface; its class is unchecked against measurements", "r²SCAN+rVV10": -0.34, "rev-vdW-DF2": -0.31, "RPBE-D3": -0.34, "HSE06-D3": -0.44, "ωB97M-V": -0.4}, {"member": "Si(111), with one H on each top Si atom", "note": "0.9 per nm²; no bond to the surface; its class is unchecked against measurements", "r²SCAN+rVV10": -0.29, "rev-vdW-DF2": -0.28, "RPBE-D3": -0.33, "HSE06-D3": -0.43, "ωB97M-V": -0.35}], "agreement": {"margin": 0.05, "all methods": {"on_each_member's_sign": {"agree": 3, "disagree": 0}, "on_each_pair's_order": {"agree": 2, "disagree": 0, "too_close_to_tell": 1}}, "rev-vdW-DF2 against r²SCAN+rVV10": {"on_each_member's_sign": {"agree": 3, "disagree": 0}, "on_each_pair's_order": {"agree": 2, "disagree": 0, "too_close_to_tell": 1}, "mean_difference": 0.03, "mean_absolute_difference_as_percent_of_the_mean_size": 8.6, "mean_absolute_difference_in_changes_between_members_as_percent_of_their_mean_size": 30.8}, "RPBE-D3 against r²SCAN+rVV10": {"on_each_member's_sign": {"agree": 3, "disagree": 0}, "on_each_pair's_order": {"agree": 2, "disagree": 0, "too_close_to_tell": 1}, "mean_difference": -0.01, "mean_absolute_difference_as_percent_of_the_mean_size": 4.8, "mean_absolute_difference_in_changes_between_members_as_percent_of_their_mean_size": 38.5}, "HSE06-D3 against r²SCAN+rVV10": {"on_each_member's_sign": {"agree": 3, "disagree": 0}, "on_each_pair's_order": {"agree": 2, "disagree": 0, "too_close_to_tell": 1}, "mean_difference": -0.13, "mean_absolute_difference_as_percent_of_the_mean_size": 37.1, "mean_absolute_difference_in_changes_between_members_as_percent_of_their_mean_size": 38.5}, "ωB97M-V against r²SCAN+rVV10": {"on_each_member's_sign": {"agree": 3, "disagree": 0}, "on_each_pair's_order": {"agree": 2, "disagree": 0, "too_close_to_tell": 1}, "mean_difference": -0.0733, "mean_absolute_difference_as_percent_of_the_mean_size": 21.0, "mean_absolute_difference_in_changes_between_members_as_percent_of_their_mean_size": 30.8}}}]}